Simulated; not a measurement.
{"property": "wetting of a surface by a metal: the energies of its first pseudomorphic layers", "metal": "Ta", "substrate": "Os(0001)", "series": ["Whole layers on Os(0001), by the metal", "Whole layers of Ta, by the substrate"], "slab": "The slab was cut from the bulk crystal, and its lowest 2 atoms are held. Its cell has 8 atoms.", "method": "Plane-wave PAW DFT, with a dipole correction, a 17×17 k-mesh and 0.15 eV of Gaussian smearing, from which the energies are extrapolated to none. r²SCAN+rVV10 (cutoff 570 eV) chose the structures. PBEsol (420 eV), rev-vdW-DF2 (420 eV) and RPBE (420 eV) relaxed those again wherever they give a value, with no wider search. Each of these has its own lattice constant, with r²SCAN+rVV10's c/a. In the DFT code each final energy had a search for lower electronic states with collinear spins, which doesn't try every magnetic order. There is no spin–orbit, zero-point or thermal term, and no vibrations were calculated. The free atom is in each method's lowest state, which needn't be the real atom's.", "search": "Each layer has one atom in the face's smallest cell. It was relaxed from each deep hollow of the best stack so far. Each method then relaxed the best again from a shifted start with no symmetry, while the other places may be saddles. The buried layer began as the first, with its atom and the substrate's top one swapped. The face's smallest cell allows nothing with a longer period, such as a slightly denser or looser layer, a dislocation, a ripple, or an alloy or antiferromagnetic order within a layer, any of which could lie lower. The clean face is unreconstructed too, which favours wetting where the real one reconstructs.", "definitions": "A layer's energy is the best stack's with it less the best without it, for each atom, over the unstrained bulk metal. If the first is negative, a whole layer is lower than large islands on this bare surface, so the metal wets it in equilibrium. If it's positive, this pseudomorphic layer alone doesn't wet.", "known_errors": "This method missed our own mark against measurements. In r²SCAN+rVV10 the first layer's sign gave the observed growth in 29 of 35 pairs, and wrongly said 'wets' in 1 and 'does not wet' in 5, while guessing that metals alone are wetted gets 29. Most of the latter misses are cobalt's. Real growth needn't be in equilibrium, and no nitride or carbide was among those pairs. On twelve of their own faces, metals' layers, which should be zero, were within 0.04 eV of it (about 1% of their cohesive energies). The smallest cell can hold a layer that isn't stable. Growing a stack layer by layer can miss a lower one. ", "layers'_energies_over_the_bulk_metal_eV": {"layer 1": {"r²SCAN+rVV10": 0.0, "PBEsol": -0.02, "rev-vdW-DF2": -0.02, "RPBE": 0.06}, "layer 2": {"r²SCAN+rVV10": 0.24, "PBEsol": 0.22, "rev-vdW-DF2": 0.2, "RPBE": 0.24}, "layer 3": {"r²SCAN+rVV10": 0.38, "PBEsol": 0.36, "rev-vdW-DF2": 0.34, "RPBE": 0.36}}, "agreement_on_the_sign": {"layer 1": "too close to tell, as a value is within 0.04 eV of zero", "layer 2": "all 4 methods agree", "layer 3": "all 4 methods agree"}, "first_layer's_change_of_the_surface_energy_J_per_m2": {"r²SCAN+rVV10": 0.01, "PBEsol": -0.04, "rev-vdW-DF2": -0.04, "RPBE": 0.15}, "first_layer's_binding_against_free_atoms_eV": {"r²SCAN+rVV10": 8.3, "PBEsol": 8.95, "rev-vdW-DF2": 8.27, "RPBE": 7.41}, "first_layer_buried_under_the_substrate's_top_layer_over_lying_on_it_eV": {"r²SCAN+rVV10": 0.07, "PBEsol": 0.09, "rev-vdW-DF2": 0.05, "RPBE": 0.0}, "free_atom's_unpaired_electrons": {"r²SCAN+rVV10": 3.0, "PBEsol": 3.0, "rev-vdW-DF2": 3.0, "RPBE": 3.0}, "bulk_metal_cohesive_energy_eV": {"r²SCAN+rVV10": 8.3, "PBEsol": 8.93, "rev-vdW-DF2": 8.26, "RPBE": 7.48}, "in_r²SCAN+rVV10": {"surface_cell_ang": [[2.731, 0.0], [1.365, 2.365]], "bulk_metal": "bcc, with a = 3.294 Å", "principal_strains_of_the_layers_percent": {"against its own bcc (110)": [1.5, -17.1], "against fcc (111) at the same volume per atom": [-7.0, -7.0]}, "clean_slab": {"work_function_eV": 5.43}, "with 1 layer": {"neighbours_beneath_from_the_first_layer_up": ["3 Os at 2.84 Å, and straight above Os at a depth of 4.50 Å"], "top_layer's_other_places_over_this_one_eV": {"3 Os at 2.85 Å": 0.05}, "bader_charges_from_the_first_layer_up_e": [0.35], "Hirshfeld_moments_from_the_first_layer_up_muB": [0.0], "top_layer's_d_band_centre_within_-10_to_8_eV_of_the_Fermi_level_eV": 0.99, "work_function_eV": 5.48, "atoms_ang": ["Os 0.000 0.000 2.000", "Os 2.731 1.577 4.155", "Os 0.000 0.000 6.297", "Os 2.731 1.577 8.465", "Os 0.000 0.000 10.612", "Os 2.731 1.577 12.773", "Os 0.000 0.000 14.917", "Os 2.731 1.577 17.048", "Ta 4.096 2.365 19.415"]}, "with 2 layers": {"neighbours_beneath_from_the_first_layer_up": ["1 Os at 2.83 Å and 2 Os at 2.88 Å, and straight above Os at a depth of 4.52 Å", "2 Ta at 2.87 Å"], "top_layer's_other_places_over_this_one_eV": {"3 Ta at 3.04 Å, and straight above Os at a depth of 5.00 Å": 0.08}, "bader_charges_from_the_first_layer_up_e": [0.42, -0.05], "Hirshfeld_moments_from_the_first_layer_up_muB": [0.0, 0.0], "top_layer's_d_band_centre_within_-10_to_8_eV_of_the_Fermi_level_eV": 1.05, "work_function_eV": 5.46, "atoms_ang": ["Os 0.000 0.000 2.000", "Os 2.731 1.577 4.155", "Os 0.000 0.000 6.298", "Os 2.731 1.577 8.466", "Os 0.000 0.000 10.615", "Os 2.732 1.577 12.776", "Os 0.003 0.002 14.919", "Os 2.744 1.584 17.051", "Ta 4.061 2.343 19.440", "Ta 6.124 3.533 21.959"]}, "with 3 layers": {"neighbours_beneath_from_the_first_layer_up": ["1 Os at 2.85 Å, 1 Os at 2.86 Å and 1 Os at 2.88 Å, and straight above Os at a depth of 4.52 Å", "2 Ta at 2.92 Å", "1 Ta at 2.87 Å and 1 Ta at 2.88 Å"], "bader_charges_from_the_first_layer_up_e": [0.38, 0.03, -0.04], "Hirshfeld_moments_from_the_first_layer_up_muB": [0.0, 0.0, 0.0], "top_layer's_d_band_centre_within_-10_to_8_eV_of_the_Fermi_level_eV": 1.05, "work_function_eV": 5.48, "atoms_ang": ["Os 0.000 0.000 2.000", "Os 2.731 1.577 4.155", "Os 0.000 0.000 6.298", "Os 2.730 1.576 8.467", "Os -0.002 -0.001 10.615", "Os 2.730 1.576 12.776", "Os 0.001 -0.001 14.920", "Os 2.735 1.577 17.052", "Ta 4.089 2.343 19.444", "Ta 6.145 3.527 22.024", "Ta 7.506 3.521 24.556"]}, "with the buried layer": {"top_atoms_ang": ["Os 2.730 1.577 12.768", "Os 0.000 0.000 14.899", "Ta 2.730 1.577 17.290", "Os 4.096 2.365 19.542"]}}, "run_times": ["r²SCAN+rVV10 relaxation of a bulk metal in the DFT code, 2 runs (1 to 2 atoms): 18 s each on 8 vCPUs (AMD EPYC).", "r²SCAN+rVV10 relaxation of a clean slab (8 atoms): 87 s on 16 vCPUs (AMD EPYC).", "r²SCAN+rVV10 relaxation of whole layers, with the search for lower states, in the DFT code, 7 runs (9 to 11 atoms): 269 to 556 s each on 8 vCPUs (AMD EPYC).", "r²SCAN+rVV10 relaxation of whole layers from a shifted start, with no symmetry, in the DFT code, 4 runs (9 to 11 atoms): 105 to 136 s each on 8 vCPUs (AMD EPYC).", "PBEsol relaxation of a bulk metal in the DFT code, 2 runs (1 to 2 atoms): 8 to 9 s each on 8 vCPUs (AMD EPYC).", "PBEsol relaxation of a clean slab (8 atoms): 6 s on 16 vCPUs (AMD EPYC).", "PBEsol relaxation of whole layers, with the search for lower states, in the DFT code, 4 runs (9 to 11 atoms): 71 to 169 s each on 8 vCPUs (AMD EPYC).", "PBEsol relaxation of whole layers from a shifted start, with no symmetry, in the DFT code, 4 runs (9 to 11 atoms): 40 to 95 s each on 8 vCPUs (AMD EPYC).", "rev-vdW-DF2 relaxation of a bulk metal in the DFT code, 2 runs (1 to 2 atoms): 11 to 17 s each on 8 vCPUs (AMD EPYC).", "rev-vdW-DF2 relaxation of a clean slab (8 atoms): 6 s on 16 vCPUs (AMD EPYC).", "rev-vdW-DF2 relaxation of whole layers, with the search for lower states, in the DFT code, 4 runs (9 to 11 atoms): 112 to 185 s each on 8 vCPUs (AMD EPYC).", "rev-vdW-DF2 relaxation of whole layers from a shifted start, with no symmetry, in the DFT code, 4 runs (9 to 11 atoms): 51 to 99 s each on 8 vCPUs (AMD EPYC).", "RPBE relaxation of a bulk metal in the DFT code, 2 runs (1 to 2 atoms): 9 s each on 8 vCPUs (AMD EPYC).", "RPBE relaxation of a clean slab (8 atoms): 6 s on 16 vCPUs (AMD EPYC).", "RPBE relaxation of whole layers, with the search for lower states, in the DFT code, 4 runs (9 to 11 atoms): 96 to 169 s each on 8 vCPUs (AMD EPYC).", "RPBE relaxation of whole layers from a shifted start, with no symmetry, in the DFT code, 4 runs (9 to 11 atoms): 44 to 78 s each on 8 vCPUs (AMD EPYC).", "r²SCAN+rVV10 single point of a clean slab, with the search for lower states, in the DFT code (8 atoms): 70 s on 16 vCPUs (AMD EPYC).", "r²SCAN+rVV10 states of a free atom in the DFT code (1 atoms): 64 s on 8 vCPUs (AMD EPYC).", "PBEsol single point of a clean slab, with the search for lower states, in the DFT code (8 atoms): 37 s on 16 vCPUs (AMD EPYC).", "PBEsol states of a free atom in the DFT code (1 atoms): 16 s on 8 vCPUs (AMD EPYC).", "rev-vdW-DF2 single point of a clean slab, with the search for lower states, in the DFT code (8 atoms): 38 s on 16 vCPUs (AMD EPYC).", "rev-vdW-DF2 states of a free atom in the DFT code (1 atoms): 31 s on 8 vCPUs (AMD EPYC).", "RPBE single point of a clean slab, with the search for lower states, in the DFT code (8 atoms): 37 s on 16 vCPUs (AMD EPYC).", "RPBE states of a free atom in the DFT code (1 atoms): 17 s on 8 vCPUs (AMD EPYC)."]}